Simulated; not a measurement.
{"material": "P2₁2₁2₁ BaGeO₃(001) on Fm-3m MgO(100)", "family": "junctions of semiconductors and insulators", "design": {"substrate": "MgO", "film": "BaGeO3", "fit": 1}, "method": "One abrupt interface between two stoichiometric slabs in vacuum, at 0 K, with the film strained to the substrate. Indices are on the axes of each space group's standard setting. Each crystal was relaxed beforehand in r²SCAN+rVV10 in VASP. The learned potential PET-MAD ranked its faces and endings, and with D3 chose the arrangement, and but for magnetic metals and some other magnets set the film's thinning and inner displacements and each slab's far face, which DFT holds as they are. r²SCAN+rVV10 in our DFT code (PAW, 480 eV, dipole correction) relaxed up to 6 Å on each side of the interface, and the same atoms of each slab alone, for up to three pairs of endings. The values are those of the pair with the highest work of separation less the cost of its two cuts, which is the potential's less what the bare slabs gain in DFT. Band edges are those of the unstrained bulk crystals in HSE06, plus any spin–orbit shift from r²SCAN in VASP, lined up by the atoms' potentials in each slab's middle, and followed to the interface along any field there.", "check_against_measurements": {"summary": "The valence offsets were compared with published measurements on 103 pairs, whatever face was measured, and the conduction offsets on 40, many of them derived from measured gaps. They were 0.91 and 0.93 eV off (root mean square). Half of the valence offsets were within 0.38 eV, but 19 missed by over 1 eV, and the worst by 3.9 eV. Sorted afterwards, those with a face that is said to be made neutral by a partly filled plane, or with a warning of a field, did no better than predicting no change, and those with a gap of over 6 eV were about 1.2 eV off. The work and the dipole are unchecked. About a fifth of the library was added after this comparison: most of its magnets, ordered alloys and semimetals, every crystal of over 24 atoms, and those with Pr, Nd or a noble gas.", "properties": {"valence offset": {"bar": "missed, with a mean error in a change of 0.92 eV, against a bar of 0.35 and 1.76 for predicting no change", "least_change_taken_as_resolved": "0.95 eV"}, "conduction offset": {"bar": "missed, with a mean error in a change of 0.70 eV, against a bar of 0.35 and 1.42 for predicting no change", "least_change_taken_as_resolved": "0.95 eV"}}}, "known_limit": "Our DFT code often warns that a k-mesh, which is shifted off Γ, lacks the crystal's symmetry. For 107 bulk crystals with that warning, the HSE06 gaps were within 0.1 eV of VASP's. Its effect on the slabs is untested.", "warnings": ["Nothing tests how far the two crystals would react in time, or whether this interface could be grown. Other faces, endings or oxygen contents can give very different values."], "substrate": {"formula": "MgO", "space_group": "Fm-3m", "lattice_lengths_A": [4.185, 4.185, 4.185], "face": "(100)", "cells_in_the_ending": 1, "outer_planes_before_relaxing": "MgO, MgO at 2.1 Å", "on_the_relaxed_bare_face": "each element's outermost atom lies at a depth of 0.0 Å for O and 0.0 Å for Mg", "hse06_gap_eV": 6.69, "r2scan_rvv10_gap_without_spin_orbit_coupling_eV": 5.78, "spin_orbit_coupling_included": false, "bare_ionisation_energy_eV": 6.3, "bare_electron_affinity_eV": -0.39}, "film": {"formula": "BaGeO3", "space_group": "P2_12_12_1", "lattice_lengths_A": [4.594, 5.7, 12.793], "face": "(001)", "cells_in_the_ending": 1, "outer_planes_before_relaxing": "O, Ba at 0.5 Å, GeO at 1.2 Å, O at 1.6 Å", "on_the_relaxed_bare_face": "each element's outermost atom lies at a depth of 0.0 Å for O, 0.4 Å for Ba and 1.1 Å for Ge", "note": "The lattice lengths are the unstrained crystal's, and the bare levels the strained film's.", "hse06_gap_eV": 5.51, "r2scan_rvv10_gap_without_spin_orbit_coupling_eV": 4.32, "spin_orbit_coupling_included": true, "bare_ionisation_energy_eV": 6.7, "bare_electron_affinity_eV": 1.19}, "fit": "2 cells of BaGeO₃(001) on 6 of MgO(100), with [010] along [011], in 52.5 Å² and 168 atoms; the film is strained by +3.8% and −3.4% in the plane and +0.2% along its normal", "values": {"valence_offset_eV": -2.14, "conduction_offset_eV": -3.33, "work_of_separation_J_per_m2": 0.66, "shortest_distance_across_A": 2.22, "interface_dipole_eV": -1.74, "alignment": "staggered (type II), with the lower conduction edge in BaGeO₃ and the higher valence edge in MgO"}, "standard_errors": {}, "definitions": {"valence_offset_eV": "The film's valence edge less the substrate's.", "conduction_offset_eV": "The film's conduction edge less the substrate's.", "work_of_separation_J_per_m2": "The energy to part the interface into two relaxed slabs, with the film still strained.", "shortest_distance_across_A": "The shortest distance between an atom of the substrate and one of the film.", "interface_dipole_eV": "How far joining raises the film's levels against the substrate's, from where a common vacuum level puts them."}, "search": ["the learned potential PET-MAD, with D3's dispersion, relaxed 32 placings, and has a work of separation of 0.98 J/m² for this one", "MgO ends, before relaxing and in one cell of its face, in MgO, MgO at 2.1 Å", "BaGeO₃ ends, before relaxing and in one cell of its face, in O, Ba at 0.5 Å, GeO at 1.2 Å, O at 1.6 Å", "BaGeO₃ is chiral, and the search may have laid it in either hand"], "other_endings": [], "bonding": "shortest distance across 2.22 Å (O–Mg, the film's atom first); contacts within 1.17 times their covalent radii and 0.7 Å of both atoms' shortest: O–Mg 3.8 per nm² at 2.22 Å, Ba–O 5.7 per nm² at 2.63–2.89 Å, Ba–Mg 3.8 per nm² at 3.13–3.14 Å", "structure": {"cell_A": [[5.918, 0.0, 0.0], [0.0, 8.877, 0.0], [0.0, 0.0, 50.4]], "symbols": "Mg O Mg O Mg O Mg O Mg O Mg O Mg O Mg O Mg O Mg O Mg O Mg O Mg O Mg O Mg O Mg O Mg O Mg O Mg O Mg O Mg O Mg O Mg O Mg O Mg O Mg O Mg O Mg O Mg O Mg O Mg O Mg O Mg O Mg O Mg O Mg O Mg O Mg O Mg O Mg O Mg O Mg O Mg O Mg O Mg O Mg O Mg O Mg O Mg O Mg O Mg O Mg O Mg O Mg O O Ba O Ge O O Ge O Ba O O Ba O Ge O O Ge O Ba O O Ba O Ge O O Ge O Ba O O Ba O Ge O O Ge O Ba O O Ba O Ge O O Ge O Ba O O Ba O Ge O O Ge O Ba O", "substrate_atoms": 108, "positions_from_the_learned_potential_A": [[5.92, 8.88, 7.2], [1.48, 1.48, 7.18], [1.48, 1.48, 9.29], [5.92, 8.88, 9.31], [2.96, 2.96, 11.38], [1.48, 1.48, 11.4], [1.48, 1.48, 13.48], [0.0, 2.96, 13.48], [0.0, 0.0, 15.57], [1.48, 1.48, 15.57], [1.48, 1.48, 17.67], [2.96, 0.0, 17.67], [0.0, 0.02, 19.79], [1.48, 1.48, 19.74], [1.48, 1.48, 21.98], [0.01, 0.01, 21.87], [5.89, 8.8, 24.13], [1.48, 1.48, 24.14], [5.92, 2.96, 7.2], [1.48, 4.44, 7.18], [1.48, 4.44, 9.29], [5.92, 2.96, 9.31], [2.96, 5.92, 11.38], [1.48, 4.44, 11.4], [1.48, 4.44, 13.48], [0.0, 5.92, 13.48], [0.0, 2.96, 15.57], [1.48, 4.44, 15.57], [1.48, 4.44, 17.67], [2.96, 2.96, 17.67], [0.0, 2.94, 19.79], [1.48, 4.43, 19.73], [1.48, 4.41, 21.85], [0.01, 2.95, 21.87], [5.9, 3.04, 24.11], [1.48, 4.52, 23.92], [5.92, 5.92, 7.2], [1.48, 7.4, 7.18], [1.48, 7.4, 9.29], [5.92, 5.92, 9.31], [2.96, 8.88, 11.38], [1.48, 7.4, 11.4], [1.48, 7.4, 13.48], [0.0, 8.88, 13.48], [0.0, 5.92, 15.57], [1.48, 7.4, 15.57], [1.48, 7.4, 17.67], [2.96, 5.92, 17.67], [0.0, 5.92, 19.76], [1.48, 7.41, 19.73], [1.48, 7.43, 21.85], [0.0, 5.92, 21.76], [5.87, 5.92, 23.75], [1.48, 7.31, 23.93], [2.96, 8.88, 7.2], [4.44, 1.48, 7.18], [4.44, 1.48, 9.29], [2.96, 8.88, 9.31], [5.92, 2.96, 11.38], [4.44, 1.48, 11.4], [4.44, 1.48, 13.48], [2.96, 2.96, 13.48], [2.96, 0.0, 15.57], [4.44, 1.48, 15.57], [4.44, 1.48, 17.67], [5.92, 8.88, 17.67], [2.96, 0.02, 19.79], [4.44, 1.48, 19.75], [4.44, 1.48, 21.97], [2.95, 0.01, 21.87], [2.99, 8.8, 24.14], [4.45, 1.48, 24.05], [2.96, 2.96, 7.2], [4.44, 4.44, 7.18], [4.44, 4.44, 9.29], [2.96, 2.96, 9.31], [5.92, 5.92, 11.38], [4.44, 4.44, 11.4], [4.44, 4.44, 13.48], [2.96, 5.92, 13.48], [2.96, 2.96, 15.57], [4.44, 4.44, 15.57], [4.44, 4.44, 17.67], [5.92, 2.96, 17.67], [2.96, 2.94, 19.79], [4.44, 4.43, 19.73], [4.44, 4.4, 21.82], [2.95, 2.95, 21.87], [2.99, 3.04, 24.12], [4.44, 4.49, 23.84], [2.96, 5.92, 7.2], [4.44, 7.4, 7.18], [4.44, 7.4, 9.29], [2.96, 5.92, 9.31], [5.92, 8.88, 11.38], [4.44, 7.4, 11.4], [4.44, 7.4, 13.48], [2.96, 8.88, 13.48], [2.96, 5.92, 15.57], [4.44, 7.4, 15.57], [4.44, 7.4, 17.67], [5.92, 5.92, 17.67], [2.96, 5.92, 19.76], [4.44, 7.41, 19.73], [4.44, 7.44, 21.83], [2.96, 5.92, 21.76], [3.01, 5.92, 23.75], [4.44, 7.35, 23.86], [5.44, 5.9, 43.22], [1.02, 8.06, 42.82], [2.45, 5.89, 42.34], [4.14, 5.63, 42.13], [4.21, 8.28, 41.78], [4.57, 6.06, 40.41], [4.77, 7.83, 40.13], [0.56, 8.09, 40.03], [1.94, 5.83, 39.33], [3.68, 8.15, 38.83], [0.72, 5.98, 36.98], [4.89, 8.31, 36.5], [3.54, 6.06, 35.86], [1.83, 6.3, 35.7], [1.69, 8.07, 35.38], [1.29, 5.85, 34.04], [1.14, 8.51, 33.72], [5.36, 8.22, 33.56], [4.0, 6.06, 32.92], [2.25, 8.25, 32.43], [5.13, 5.97, 30.44], [0.98, 8.03, 30.22], [2.33, 5.86, 29.27], [4.06, 5.68, 29.1], [4.35, 8.3, 28.84], [4.54, 6.16, 27.42], [4.43, 7.94, 27.04], [0.01, 8.26, 26.28], [1.47, 5.87, 26.52], [2.94, 8.26, 26.25], [5.44, 1.46, 43.22], [1.02, 3.62, 42.82], [2.45, 1.45, 42.34], [4.14, 1.19, 42.13], [4.21, 3.84, 41.78], [4.57, 1.62, 40.41], [4.77, 3.39, 40.13], [0.56, 3.65, 40.03], [1.94, 1.39, 39.33], [3.68, 3.71, 38.83], [0.72, 1.54, 36.98], [4.89, 3.87, 36.5], [3.54, 1.63, 35.86], [1.83, 1.86, 35.7], [1.69, 3.64, 35.38], [1.29, 1.41, 34.04], [1.14, 4.07, 33.72], [5.36, 3.78, 33.56], [4.0, 1.63, 32.92], [2.25, 3.81, 32.43], [5.24, 1.48, 30.5], [0.96, 3.64, 30.23], [2.39, 1.44, 29.53], [4.08, 1.16, 29.25], [4.42, 3.94, 28.78], [4.56, 1.64, 27.59], [4.44, 3.37, 27.06], [0.01, 3.61, 26.25], [1.45, 1.45, 26.84], [2.95, 3.58, 26.24]], "relaxed_positions_A": [[5.92, 8.88, 7.2], [1.48, 1.48, 7.18], [1.48, 1.48, 9.29], [5.92, 8.88, 9.31], [2.96, 2.96, 11.38], [1.48, 1.48, 11.4], [1.48, 1.48, 13.48], [0.0, 2.96, 13.48], [0.0, 0.0, 15.57], [1.48, 1.48, 15.57], [1.48, 1.48, 17.67], [2.96, 0.0, 17.67], [0.0, 0.02, 19.77], [1.48, 1.48, 19.78], [1.49, 1.48, 21.95], [0.01, 0.01, 21.91], [5.9, 8.81, 24.08], [1.48, 1.48, 24.18], [5.92, 2.96, 7.2], [1.48, 4.44, 7.18], [1.48, 4.44, 9.29], [5.92, 2.96, 9.31], [2.96, 5.92, 11.38], [1.48, 4.44, 11.4], [1.48, 4.44, 13.48], [0.0, 5.92, 13.48], [0.0, 2.96, 15.57], [1.48, 4.44, 15.57], [1.48, 4.44, 17.67], [2.96, 2.96, 17.67], [0.0, 2.94, 19.77], [1.48, 4.43, 19.76], [1.49, 4.42, 21.85], [0.02, 2.95, 21.91], [5.9, 3.03, 24.08], [1.48, 4.52, 23.98], [5.92, 5.92, 7.2], [1.48, 7.4, 7.18], [1.48, 7.4, 9.29], [5.92, 5.92, 9.31], [2.96, 8.88, 11.38], [1.48, 7.4, 11.4], [1.48, 7.4, 13.48], [0.0, 8.88, 13.48], [0.0, 5.92, 15.57], [1.48, 7.4, 15.57], [1.48, 7.4, 17.67], [2.96, 5.92, 17.67], [0.0, 5.92, 19.75], [1.48, 7.41, 19.76], [1.49, 7.42, 21.85], [0.01, 5.92, 21.79], [5.87, 5.92, 23.76], [1.48, 7.31, 23.98], [2.96, 8.88, 7.2], [4.44, 1.48, 7.18], [4.44, 1.48, 9.29], [2.96, 8.88, 9.31], [5.92, 2.96, 11.38], [4.44, 1.48, 11.4], [4.44, 1.48, 13.48], [2.96, 2.96, 13.48], [2.96, 0.0, 15.57], [4.44, 1.48, 15.57], [4.44, 1.48, 17.67], [5.92, 8.88, 17.67], [2.96, 0.02, 19.77], [4.44, 1.48, 19.79], [4.44, 1.48, 21.96], [2.96, 0.01, 21.92], [3.0, 8.81, 24.13], [4.46, 1.49, 24.1], [2.96, 2.96, 7.2], [4.44, 4.44, 7.18], [4.44, 4.44, 9.29], [2.96, 2.96, 9.31], [5.92, 5.92, 11.38], [4.44, 4.44, 11.4], [4.44, 4.44, 13.48], [2.96, 5.92, 13.48], [2.96, 2.96, 15.57], [4.44, 4.44, 15.57], [4.44, 4.44, 17.67], [5.92, 2.96, 17.67], [2.96, 2.94, 19.77], [4.44, 4.42, 19.76], [4.44, 4.4, 21.83], [2.95, 2.95, 21.91], [2.99, 3.03, 24.12], [4.45, 4.49, 23.89], [2.96, 5.92, 7.2], [4.44, 7.4, 7.18], [4.44, 7.4, 9.29], [2.96, 5.92, 9.31], [5.92, 8.88, 11.38], [4.44, 7.4, 11.4], [4.44, 7.4, 13.48], [2.96, 8.88, 13.48], [2.96, 5.92, 15.57], [4.44, 7.4, 15.57], [4.44, 7.4, 17.67], [5.92, 5.92, 17.67], [2.96, 5.92, 19.75], [4.44, 7.41, 19.76], [4.44, 7.43, 21.83], [2.96, 5.92, 21.79], [3.01, 5.92, 23.76], [4.45, 7.35, 23.91], [5.29, 5.89, 43.15], [0.87, 8.06, 42.75], [2.3, 5.88, 42.27], [3.99, 5.62, 42.06], [4.06, 8.27, 41.71], [4.42, 6.05, 40.34], [4.62, 7.82, 40.06], [0.41, 8.08, 39.96], [1.79, 5.82, 39.26], [3.53, 8.14, 38.76], [0.57, 5.97, 36.91], [4.74, 8.3, 36.43], [3.39, 6.06, 35.79], [1.68, 6.29, 35.63], [1.54, 8.07, 35.31], [1.14, 5.84, 33.97], [0.99, 8.51, 33.65], [5.21, 8.21, 33.49], [3.85, 6.06, 32.85], [2.1, 8.24, 32.36], [5.06, 5.94, 30.48], [0.88, 8.03, 30.08], [2.25, 5.86, 29.38], [3.96, 5.65, 29.16], [4.22, 8.28, 28.9], [4.43, 6.13, 27.5], [4.39, 7.91, 27.11], [0.04, 8.19, 26.49], [1.47, 5.87, 26.49], [2.94, 8.26, 26.28], [5.29, 1.46, 43.15], [0.87, 3.62, 42.75], [2.3, 1.44, 42.27], [3.99, 1.18, 42.06], [4.06, 3.83, 41.71], [4.42, 1.61, 40.34], [4.62, 3.38, 40.06], [0.41, 3.65, 39.96], [1.79, 1.38, 39.26], [3.53, 3.7, 38.76], [0.57, 1.53, 36.91], [4.74, 3.87, 36.43], [3.39, 1.62, 35.79], [1.68, 1.86, 35.63], [1.54, 3.63, 35.31], [1.14, 1.4, 33.97], [0.99, 4.07, 33.65], [5.21, 3.77, 33.49], [3.85, 1.62, 32.85], [2.1, 3.8, 32.36], [5.16, 1.46, 30.55], [0.86, 3.63, 30.09], [2.32, 1.44, 29.6], [4.0, 1.15, 29.29], [4.25, 3.9, 28.86], [4.53, 1.63, 27.66], [4.4, 3.37, 27.12], [0.03, 3.65, 26.44], [1.44, 1.45, 26.81], [2.93, 3.56, 26.27]], "largest_force_eV_per_A": 0.038}, "run_times": ["structure search with the learned potential PET-MAD and D3 (168 atoms): 272 s on 16 vCPUs (AMD EPYC).", "r²SCAN+rVV10 potentials and edges of a bulk crystal in our DFT code, 2 runs (2 to 20 atoms): 6 to 19 s each on 16 vCPUs (AMD EPYC, Intel Xeon).", "HSE06 band edges of a bulk crystal in our DFT code (2 atoms): 4 s on 16 vCPUs (AMD EPYC).", "HSE06 band edges of a bulk crystal in our DFT code (20 atoms): 12 s on 60 vCPUs (AMD EPYC).", "r²SCAN+rVV10 relaxation of a slab in our DFT code, 3 runs (60 to 168 atoms): 40 to 439 s each on 16 vCPUs (AMD EPYC).", "r²SCAN+rVV10 single point of a slab in our DFT code, 3 runs (60 to 168 atoms): 31 to 245 s each on 16 vCPUs (AMD EPYC)."]}